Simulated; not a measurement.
{"reaction": "WO2Cl2 + H2S → WO(OH)(SH)Cl2", "what": "Addition in the gas: the H–SH bond of H2S adds across W=O, with SH going to W.", "about": "One reaction of two uncharged molecules in the gas. The first is a precursor for atomic layer or chemical vapour deposition, a fragment of one or the product of its earlier exchanges, and the other a co-reactant, etchant, by-product or radical that it may meet. Such reactions run where doses overlap, and are only analogues of those on a surface. The reaction was listed by rule, so the same pair may react faster in another way, and its molecules may never have been made. Each is taken as a monomer, though some, such as BH3 and many of Al's, dimerise. Formulas show which atoms are joined, and no multiple bonds.", "method": {"program": "PySCF 2.15.1, in Gaussian basis sets with density fitting. Elements beyond Kr have scalar-relativistic core potentials, and lighter ones no relativity.", "search": "The learned potential OrbMol-v2 searched each molecule's shapes, conformers and spins. It sought the path from random guesses with the bonds half made, and by drawing the free molecules together, and followed each saddle down on both sides. Isomers of one complex are taken to interconvert freely.", "structures": "The lowest few forms of each molecule and the lowest path's saddles were relaxed in ωB97X-D3(BJ), in def2-TZVP with def2-SVP on C and H. So were that path's intermediates, and the reactants' complex and the deepest one where the potential binds them by over 34 kJ/mol, in one whole spin. That functional also gave the harmonic vibrations (by finite differences), the dipoles, the Mayer bond orders and the Hirshfeld charges, whose free atoms are spherical, spin-restricted Hartree–Fock ones.", "energies": "Single points on those structures in def2-TZVPD, with no counterpoise correction. ωB97M-V is the main method, and each molecule has the spin that is lowest in it. Open shells are unrestricted, and so is a singlet saddle, pair's complex or molecule with a partly filled d shell, where ωB97X-D3(BJ) finds that lower. Those states were tested for stability only in that functional, from which the others start. The d⁰ molecules of Cr, Ru and Os were tested too, unless a doubt says otherwise, but are taken as open shells only where all four functionals prefer that by 8 kJ/mol or more, since exact exchange favours it. Other singlet molecules are restricted and untested. r²SCAN has no exact exchange, and usually puts barriers too low. Spin–orbit coupling is left out, but for the levels of free O, OH and halogen atoms, which are from separate first-order PBE0 runs in our DFT code.", "CCSD(T)": "On restricted Hartree–Fock orbitals with a frozen core, in def2-TZVPP, plus MP2's change on going to def2-QZVPP. It isn't extrapolated to a complete basis. Transition metals' outer s and p shells, and the d shells of Ga to Br and In to I, are correlated in these valence bases with no counterpoise correction, which overbinds their saddles and complexes (by up to 26 kJ/mol, or 39%, in a few tests in MP2).", "thermal_terms": "Ideal gases at 1 bar, of rigid rotors with unscaled harmonic vibrations, each in one conformer. The entropy of modes under about 100 cm⁻¹ is damped by Grimme's formula. All the methods share these terms.", "rates": "Transition-state theory from the free reactants over each saddle, with Eckart's tunnelling. That is in series with their meeting, as hard spheres 5 Å across, and with the products' parting, by detailed balance with such a meeting (or for a single product, with its falling apart at kT/h). They're forward rates, in the limit of high pressure, with any complex in a steady state. An error of 10 kJ/mol changes one eightfold at 300 °C. The shared entropies' error can be tenfold too, and isn't in the spread."}, "known_errors": ["Against measurements on small molecules, ωB97M-V missed three of our five marks. Its reaction enthalpies are off by 7 kJ/mol on average (8%) in 27 cases with no transition metal, which passed, and by 20 (24%) in 14 with one, which missed. Its 16 rates of abstraction are off threefold on average, which passed. Its 12 other rates are off twentyfold, and their changes between like cases by 106%, which missed. The worst are its only two of transition metals: Ti(NMe2)4 with NH3 is ten million times too slow, for no known reason, and Fe(CO)4 with H2, which changes spin, 20,000 times too fast. Its 20 activation energies are off by 7 kJ/mol (42%), which missed. In that order CCSD(T), which lacks that Ti case, is off by 6%, 16%, elevenfold, eightfold and 21%. Four more cases have no calculated rate. Nearly all the rates are of silanes and germanes, and none is of Mo, W, Ru, Rh or Ir, nor of an exchange between centres, a silylation, an addition to an oxo or a transfer of O.", "In 47 random cases with a rate, most of them small, a separate search from other random starts gave one over ten times higher in 1 (2%), by 300,000 times, and over ten times lower in 2.", "DFT refines only the potential's lowest saddle for a stage, unless that fails. "], "molecules": {"WO2Cl2": {"spin": "singlet", "charges_e": ["W +0.78"], "dipole_D": 1.84, "symmetry_number": 2}, "H2S": {"spin": "singlet", "reacting_bonds": ["H–S 1.34 Å, order 0.99"], "dipole_D": 1.16, "symmetry_number": 2}, "WO(OH)(SH)Cl2": {"spin": "singlet", "reacting_bonds": ["W–S 2.38 Å, order 1.11", "H–O 0.97 Å, order 0.93"], "charges_e": ["W +0.70"], "dipole_D": 2.34, "symmetry_number": 1}}, "the_parted_bond_in_the_product": "H–S 2.81 Å, order 0.00", "reaction_enthalpy_at_298_K_kJ_mol": {"ωB97M-V": -12.1, "PW6B95-D3(BJ)": -16.2, "PBE0-D3(BJ)": -22.1, "r²SCAN-D4": -18.7, "CCSD(T)": -2.2, "range": "19.9 kJ/mol, 140% of their mean size", "signs": "agree"}, "of_which_zero_point_kJ_mol": 14.0, "reaction_entropy_at_298_K_J_mol_K": -148.3, "ωB97M-V_reaction_free_energy_at_1_bar_kJ_mol": {"100 °C": 43.4, "200 °C": 58.2, "300 °C": 72.7, "400 °C": 87.0}, "paths": [{"whole_spin": "singlet", "tries": 192, "path": "The lowest found. A lower one may exist.", "stages": [{"saddle_between": "the reactants' complex and the product, by descents in DFT", "imaginary_mode_cm-1": "1554i", "enthalpy_over_the_free_reactants_at_298_K_kJ_mol": {"ωB97M-V": 70.0, "PW6B95-D3(BJ)": 62.9, "PBE0-D3(BJ)": 50.6, "r²SCAN-D4": 48.8, "CCSD(T)": 72.1, "range": "23.3 kJ/mol, 38% of their mean size", "signs": "agree"}, "of_which_zero_point_kJ_mol": -0.2, "entropy_at_298_K_J_mol_K": -152.6, "parting": ["H–S 1.62 Å, order 0.53"], "forming": ["W–S 2.60 Å, order 0.68", "H–O 1.24 Å, order 0.39"], "charge_on_the_first_reactants_atoms_e": -0.1, "structure_Å": "W 0.00 0.00 0.00; Cl -1.29 0.89 1.64; Cl -1.72 0.02 -1.51; O 1.13 1.18 -0.37; O 0.81 -1.31 0.91; S 1.02 -1.67 -1.71; H -0.09 -2.42 -1.87; H 1.16 -1.91 -0.11"}]}], "rates": {"°C": [100, 200, 300, 400], "log10_rate_constant_cm3_per_molecule_and_s": {"ωB97M-V": [-23.4, -21.5, -20.1, -19.1], "PW6B95-D3(BJ)": [-22.4, -20.7, -19.5, -18.6], "PBE0-D3(BJ)": [-20.7, -19.3, -18.4, -17.6], "r²SCAN-D4": [-20.5, -19.2, -18.2, -17.5], "CCSD(T)": [-23.7, -21.7, -20.3, -19.3], "range": [3.2, 2.5, 2.1, 1.8]}, "ωB97M-V_log10_chance_per_collision": [-14.0, -12.1, -10.8, -9.9], "ωB97M-V_limited_at_300_°C_by": "a saddle", "ωB97M-V_tunnelling_factor_at_the_highest_saddle": [6.8, 3.0, 2.0, 1.7]}, "doubts": ["A single product has to lose its energy in collisions, so at a reactor's low pressure the rate can be far lower, or the product may fall apart in another way."], "run_times": ["search over shapes, conformers and spins, with the learned potential OrbMol-v2, 3 runs (3 to 8 atoms): 6 to 33 s each on 4 vCPUs (AMD EPYC, Intel Xeon).", "ωB97X-D3(BJ) relaxations and vibrations, and single points in four functionals, in PySCF, 2 runs (5 to 8 atoms): 180 to 1,286 s each on 8 vCPUs (AMD EPYC).", "ωB97X-D3(BJ) relaxations and vibrations, and single points in four functionals, in PySCF (3 atoms): 7 s on 4 vCPUs (Intel Xeon).", "search for a reaction's path, with the learned potential OrbMol-v2, 2 runs (8 atoms): 192 to 215 s each on 16 vCPUs (AMD EPYC).", "ωB97X-D3(BJ) saddle search and vibrations, and single points in four functionals, in PySCF (8 atoms): 795 s on 8 vCPUs (AMD EPYC).", "CCSD(T) in a triple-zeta basis, and MP2 in that and a quadruple-zeta one, in PySCF, 2 runs (8 atoms): 1,141 to 1,339 s each on 16 vCPUs (AMD EPYC, Intel Xeon).", "CCSD(T) in a triple-zeta basis, and MP2 in that and a quadruple-zeta one, in PySCF (5 atoms): 248 s on 8 vCPUs (AMD EPYC).", "CCSD(T) in a triple-zeta basis, and MP2 in that and a quadruple-zeta one, in PySCF (3 atoms): 4 s on 4 vCPUs (AMD EPYC)."]}